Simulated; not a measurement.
{"material": "Fdd2 PtF₄(100) on Pnma LaFeO₃(110)", "family": "junctions of semiconductors and insulators", "design": {"substrate": "LaFeO3", "film": "PtF4", "fit": 1}, "method": "One abrupt interface between two stoichiometric slabs in vacuum, at 0 K, with the film strained to the substrate. Indices are on the axes of each space group's standard setting. Each crystal was relaxed beforehand in r²SCAN+rVV10 in VASP. The learned potential PET-MAD ranked its faces and endings, and with D3 chose the arrangement, and but for magnetic metals and some other magnets set the film's thinning and inner displacements and each slab's far face, which DFT holds as they are. r²SCAN+rVV10 in our DFT code (PAW, 480 eV, dipole correction) relaxed up to 6 Å on each side of the interface, and the same atoms of each slab alone, for up to three pairs of endings. The values are those of the pair with the highest work of separation less the cost of its two cuts, which is the potential's less what the bare slabs gain in DFT. Band edges are those of the unstrained bulk crystals in HSE06, plus any spin–orbit shift from r²SCAN in VASP, lined up by the atoms' potentials in each slab's middle, and followed to the interface along any field there.", "check_against_measurements": {"summary": "The valence offsets were compared with published measurements on 103 pairs, whatever face was measured, and the conduction offsets on 40, many of them derived from measured gaps. They were 0.91 and 0.93 eV off (root mean square). Half of the valence offsets were within 0.38 eV, but 19 missed by over 1 eV, and the worst by 3.9 eV. Sorted afterwards, those with a face that is said to be made neutral by a partly filled plane, or with a warning of a field, did no better than predicting no change, and those with a gap of over 6 eV were about 1.2 eV off. The work and the dipole are unchecked. About a fifth of the library was added after this comparison: most of its magnets, ordered alloys and semimetals, every crystal of over 24 atoms, and those with Pr, Nd or a noble gas.", "properties": {"valence offset": {"bar": "missed, with a mean error in a change of 0.92 eV, against a bar of 0.35 and 1.76 for predicting no change", "least_change_taken_as_resolved": "0.95 eV"}, "conduction offset": {"bar": "missed, with a mean error in a change of 0.70 eV, against a bar of 0.35 and 1.42 for predicting no change", "least_change_taken_as_resolved": "0.95 eV"}}}, "warnings": ["HSE06 can miss a magnet's gap by over 1 eV. It makes those of iron(III)'s and chromium(III)'s oxides too wide, and those of manganese(II)'s compounds too narrow.", "Nothing tests how far the two crystals would react in time, or whether this interface could be grown. Other faces, endings or oxygen contents can give very different values."], "caution": "Some of these results are doubtful; see the notes after them.", "substrate": {"formula": "LaFeO3", "space_group": "Pnma", "lattice_lengths_A": [5.544, 7.82, 5.533], "face": "(110)", "cells_in_the_ending": 1, "outer_planes_before_relaxing": "LaO₂, O at 0.4 Å, Fe₂ at 1.2 Å, LaO₃ at 2.2 Å (the cut goes through a plane of La₂O₅, and leaves it partly filled, with LaO₂)", "on_the_relaxed_bare_face": "each element's outermost atom lies at a depth of 0.0 Å for O, 0.0 Å for La and 1.0 Å for Fe", "space_group_note": "The group is that without the spins. The cell was relaxed in a magnetic order of lower symmetry.", "hse06_gap_eV": 3.66, "r2scan_rvv10_gap_without_spin_orbit_coupling_eV": 1.7, "spin_orbit_coupling_included": false, "bare_ionisation_energy_eV": 6.02, "bare_electron_affinity_eV": 2.36}, "film": {"formula": "PtF4", "space_group": "Fdd2", "lattice_lengths_A": [9.236, 9.595, 5.534], "face": "(100)", "cells_in_the_ending": 1, "outer_planes_before_relaxing": "F₂, Pt at 1.2 Å, F₄ at 2.3 Å (the cut goes through a plane of F₄, and leaves it partly filled, with F₂)", "on_the_relaxed_bare_face": "each element's outermost atom lies at a depth of 0.0 Å for F and 1.4 Å for Pt", "note": "The lattice lengths are the unstrained crystal's, and the bare levels the strained film's.", "hse06_gap_eV": 3.3, "r2scan_rvv10_gap_without_spin_orbit_coupling_eV": 1.82, "spin_orbit_coupling_included": true, "bare_ionisation_energy_eV": 11.72, "bare_electron_affinity_eV": 8.42}, "fit": "2 cells of PtF₄(100) on 1 of LaFeO₃(110), with [001] along [001], in 53.0 Å² and 160 atoms; the film is strained by +0.0% and −0.1% in the plane and +0.3% along its normal", "values": {"valence_offset_eV": -0.49, "conduction_offset_eV": -0.85, "work_of_separation_J_per_m2": 2.29, "shortest_distance_across_A": 1.93, "interface_dipole_eV": 5.21, "alignment": "staggered (type II), with the lower conduction edge in PtF₄ and the higher valence edge in LaFeO₃"}, "standard_errors": {"work_of_separation_J_per_m2": 0.08, "valence_offset_eV": 0.17, "conduction_offset_eV": 0.17, "interface_dipole_eV": 0.22, "shortest_distance_across_A": 0.01}, "definitions": {"valence_offset_eV": "The film's valence edge less the substrate's.", "conduction_offset_eV": "The film's conduction edge less the substrate's.", "work_of_separation_J_per_m2": "The energy to part the interface into two relaxed slabs, with the film still strained.", "shortest_distance_across_A": "The shortest distance between an atom of the substrate and one of the film.", "interface_dipole_eV": "How far joining raises the film's levels against the substrate's, from where a common vacuum level puts them.", "standard_errors": "Rough allowances for tied endings, a field in a slab, charge in r²SCAN's bands or a semimetal's gap on the k-mesh. They aren't statistical, and leave out the method's own error."}, "search": ["the learned potential PET-MAD, with D3's dispersion, relaxed 96 placings of 3 pairs of endings, and has a work of separation of 2.03 J/m² for this one", "LaFeO₃ ends, before relaxing and in one cell of its face, in LaO₂, O at 0.4 Å, Fe₂ at 1.2 Å, LaO₃ at 2.2 Å (the cut goes through a plane of La₂O₅, and leaves it partly filled, with LaO₂)", "PtF₄ ends, before relaxing and in one cell of its face, in F₂, Pt at 1.2 Å, F₄ at 2.3 Å (the cut goes through a plane of F₄, and leaves it partly filled, with F₂)", "the potential has no spin, and was given Ga in place of Fe"], "other_endings": ["in the same DFT with LaFeO₃ ending in another arrangement of the same planes, which ranks 0.12 J/m² behind: valence offset −1.10 eV, conduction offset −1.46 eV, dipole +4.71 eV and work of separation 2.25 J/m², with a bare ionisation energy of 5.91 eV for LaFeO₃ and Pt–O nearest across (its joined cell's furthest atom, of O, moved 1.50 Å; less sure, for states deep in a bare slab's gap, a rearranged joined cell and a rearranged bare slab)", "in the same DFT with LaFeO₃ ending in LaO₂, O at 0.5 Å, Fe₂ at 1.3 Å, LaO₃ at 2.3 Å (the cut goes through a plane of La₂O₅, and leaves it partly filled, with LaO₂), which ranks 0.20 J/m² behind: valence offset −0.83 eV, conduction offset −1.19 eV, dipole +4.76 eV and work of separation 2.14 J/m², with a bare ionisation energy of 6.12 eV for LaFeO₃ and F–Fe nearest across (its joined cell's furthest atom, of F, moved 0.98 Å; less sure, for states deep in a bare slab's gap, a rearranged bare slab and an unsettled relaxation)", "another pair of endings ties with the first, in this ranking or in the potential's alone, so its values could have come first"], "bonding": "shortest distance across 1.93 Å (Pt–O, the film's atom first); contacts within 1.17 times their covalent radii and 0.7 Å of both atoms' shortest: Pt–O 3.8 per nm² at 1.93–2.00 Å, F–La 13.2 per nm² at 2.40–2.67 Å", "magnetism": ["bulk LaFeO₃ is antiferromagnetic, with 4.0 µB on Fe, which came lowest from 4 collinear starts in VASP's r²SCAN before it was relaxed, by 93 meV for each magnetic atom; longer and non-collinear orders weren't tried, and the real crystal's may differ", "in our DFT code's spheres, which differ from VASP's, its magnetic atoms nearest the interface have 2.9 to 3.5 µB on Fe, against 3.4 to 3.6 µB on Fe at the bare face; inside the slab they have 3.8 µB on Fe", "LaFeO₃'s cells are counted as magnetic ones, and its slab's moments needn't cancel", "LaFeO₃'s edges leave out spin–orbit coupling", "with spins started as in the bulk, the joined cell has −2.0 µB, and its parts 0.0"], "moments_of_the_structures_atoms_bohr_magnetons": [-0.2, -0.17, -0.01, -0.22, -3.39, -3.57, -0.09, -0.0, -0.08, -0.06, 0.05, -0.0, -0.0, -0.08, 3.73, 3.71, 0.01, -0.0, -0.0, -0.01, 0.01, -0.01, 0.0, -0.02, -3.75, -3.76, 0.0, -0.0, 0.01, 0.01, -0.0, 0.0, -0.0, 0.01, 3.78, 3.78, 0.0, 0.0, -0.0, -0.0, 0.01, 0.0, -0.0, -0.01, -3.78, -3.79, -0.01, -0.0, 0.0, 0.0, -0.0, -0.0, 0.0, 0.01, 3.76, 3.78, 0.0, -0.0, 0.01, -0.01, 0.02, -0.0, -0.0, 0.0, -3.74, -3.71, 0.08, 0.0, 0.02, 0.07, -0.01, 0.1, 0.0, 0.07, 3.54, 2.87, 0.11, 0.01, 0.11, 0.01, 0.0, -0.0, 0.0, -0.0, -0.0, 0.0, -0.0, 0.0, 0.0, -0.0, 0.0, -0.0, 0.0, -0.0, -0.0, -0.0, 0.0, -0.0, -0.0, -0.0, -0.0, -0.0, 0.0, 0.0, -0.0, 0.0, -0.01, -0.01, -0.0, -0.12, 0.0, -0.0, -0.47, -0.02, -0.0, 0.0, 0.0, 0.02, 0.03, 0.01, 0.0, 0.0, 0.0, -0.0, -0.0, 0.0, -0.0, 0.0, -0.0, -0.0, -0.0, 0.0, -0.0, -0.0, -0.0, 0.0, -0.0, -0.0, 0.0, -0.0, -0.0, 0.0, -0.0, 0.0, 0.0, 0.0, 0.0, -0.0, 0.0, 0.0, -0.01, 0.0, -0.0, 0.0, 0.0, -0.05, 0.0, -0.03, 0.01, -0.0], "structure": {"cell_A": [[5.533, 0.0, 0.0], [0.0, 9.585, 0.0], [0.0, 0.0, 50.4]], "symbols": "O O La O Fe Fe O La O O O O La O Fe Fe O La O O O O La O Fe Fe O La O O O O La O Fe Fe O La O O O O La O Fe Fe O La O O O O La O Fe Fe O La O O O O La O Fe Fe O La O O O O La O Fe Fe O La O O F F Pt F F F F Pt F F F F Pt F F F F Pt F F F F Pt F F F F Pt F F F F Pt F F F F Pt F F F F Pt F F F F Pt F F F F Pt F F F F Pt F F F F Pt F F F F Pt F F F F Pt F F F F Pt F F", "substrate_atoms": 80, "positions_from_the_learned_potential_A": [[0.41, 5.01, 6.61], [3.65, 6.92, 6.81], [2.68, 4.85, 6.71], [3.78, 2.69, 6.75], [2.76, 1.72, 7.87], [5.28, 6.37, 7.66], [1.38, 0.6, 8.27], [2.79, 8.09, 8.68], [2.19, 3.29, 8.79], [4.27, 5.21, 8.84], [1.57, 6.03, 8.81], [5.24, 7.93, 8.81], [5.37, 3.13, 8.73], [4.04, 0.96, 9.03], [0.06, 0.04, 9.78], [2.69, 4.83, 9.92], [1.53, 8.72, 10.71], [0.03, 6.52, 10.87], [0.39, 1.68, 10.87], [3.94, 3.67, 10.98], [1.19, 4.4, 11.09], [3.14, 6.41, 11.04], [2.8, 1.53, 11.16], [4.3, 8.96, 11.25], [2.77, 8.02, 12.1], [0.0, 3.22, 12.1], [1.21, 7.07, 12.9], [2.73, 4.91, 13.09], [2.35, 0.07, 13.16], [4.33, 2.06, 13.2], [1.56, 2.78, 13.26], [5.12, 4.77, 13.29], [5.5, 9.51, 13.36], [3.97, 7.36, 13.56], [0.0, 6.41, 14.36], [2.77, 1.62, 14.36], [1.56, 5.46, 15.16], [0.04, 3.31, 15.35], [0.41, 8.05, 15.43], [3.97, 0.46, 15.46], [1.21, 1.18, 15.52], [3.18, 3.17, 15.55], [2.8, 7.91, 15.62], [4.33, 5.76, 15.82], [2.77, 4.81, 16.62], [0.0, 0.02, 16.62], [1.21, 3.86, 17.42], [2.73, 1.71, 17.62], [2.35, 6.45, 17.69], [4.33, 8.44, 17.72], [1.56, 9.16, 17.78], [5.12, 1.57, 17.81], [5.5, 6.31, 17.89], [3.97, 4.16, 18.08], [5.53, 3.2, 18.97], [2.75, 8.0, 18.86], [1.56, 2.22, 19.69], [0.03, 0.11, 19.93], [0.38, 4.89, 19.86], [3.96, 6.87, 19.94], [1.16, 7.59, 19.9], [3.14, 0.01, 20.0], [2.82, 4.7, 20.1], [4.33, 2.61, 20.41], [2.79, 1.63, 21.21], [0.04, 6.32, 21.16], [1.36, 0.52, 22.09], [2.81, 8.1, 21.97], [2.23, 3.2, 22.2], [4.28, 5.14, 22.17], [1.83, 6.04, 21.88], [5.17, 7.96, 22.04], [5.36, 3.11, 22.81], [4.19, 0.86, 22.39], [0.0, 9.4, 23.16], [2.6, 4.77, 23.17], [0.34, 8.34, 24.68], [5.39, 5.84, 25.56], [0.91, 5.03, 23.89], [3.68, 4.22, 24.69], [4.26, 1.19, 43.79], [0.25, 8.36, 43.58], [3.4, 2.1, 42.47], [1.77, 1.17, 42.7], [4.0, 0.58, 41.26], [5.26, 7.92, 41.0], [2.41, 7.81, 41.98], [3.42, 8.48, 40.41], [1.82, 9.17, 39.69], [4.58, 9.18, 38.96], [3.19, 6.79, 39.35], [0.49, 6.79, 39.02], [4.62, 1.27, 37.94], [3.32, 0.56, 36.77], [0.56, 0.43, 36.81], [1.95, 7.62, 36.74], [4.69, 7.73, 36.78], [0.46, 8.45, 35.62], [4.68, 9.18, 34.47], [1.94, 9.29, 34.5], [0.56, 6.89, 34.44], [3.31, 6.79, 34.46], [1.85, 1.27, 33.31], [0.55, 0.56, 32.14], [3.32, 0.43, 32.18], [4.71, 7.62, 32.11], [1.93, 7.73, 32.15], [3.23, 8.45, 30.99], [1.99, 9.3, 29.84], [4.73, 9.27, 29.82], [3.29, 6.96, 29.61], [0.61, 6.85, 29.78], [4.65, 1.27, 28.62], [3.37, 0.39, 27.43], [0.37, 0.31, 27.28], [1.58, 7.24, 27.18], [4.31, 7.61, 26.97], [4.65, 9.2, 25.93], [5.17, 1.17, 24.81], [3.33, 8.52, 24.6], [1.49, 5.98, 43.79], [3.02, 3.57, 43.58], [0.63, 6.9, 42.47], [4.54, 5.96, 42.7], [1.24, 5.38, 41.26], [2.49, 3.13, 41.0], [5.17, 3.02, 41.98], [0.65, 3.69, 40.41], [4.59, 4.37, 39.69], [1.81, 4.38, 38.96], [0.42, 2.0, 39.35], [3.26, 1.99, 39.02], [1.85, 6.06, 37.94], [0.55, 5.35, 36.77], [3.32, 5.22, 36.81], [4.71, 2.83, 36.74], [1.93, 2.94, 36.78], [3.23, 3.66, 35.62], [1.91, 4.39, 34.47], [4.71, 4.5, 34.5], [3.32, 2.1, 34.44], [0.55, 2.0, 34.46], [4.62, 6.06, 33.31], [3.32, 5.35, 32.14], [0.56, 5.22, 32.18], [1.95, 2.83, 32.11], [4.69, 2.94, 32.15], [0.46, 3.66, 30.99], [4.68, 4.48, 29.91], [2.0, 4.5, 29.94], [0.53, 2.07, 29.79], [3.47, 2.06, 29.87], [1.81, 5.98, 28.64], [0.45, 4.99, 27.74], [3.1, 4.99, 27.35], [4.54, 2.75, 27.2], [1.93, 2.46, 27.82], [2.78, 3.26, 26.3], [0.97, 3.54, 25.71], [2.6, 1.68, 25.22]], "relaxed_positions_A": [[0.41, 5.01, 6.61], [3.65, 6.92, 6.81], [2.68, 4.85, 6.71], [3.78, 2.69, 6.75], [2.76, 1.72, 7.87], [5.28, 6.37, 7.66], [1.38, 0.6, 8.27], [2.79, 8.09, 8.68], [2.19, 3.29, 8.79], [4.27, 5.21, 8.84], [1.57, 6.03, 8.81], [5.24, 7.93, 8.81], [5.37, 3.13, 8.73], [4.04, 0.96, 9.03], [0.06, 0.04, 9.78], [2.69, 4.83, 9.92], [1.53, 8.72, 10.71], [0.03, 6.52, 10.87], [0.39, 1.68, 10.87], [3.94, 3.67, 10.98], [1.19, 4.4, 11.09], [3.14, 6.41, 11.04], [2.8, 1.53, 11.16], [4.3, 8.96, 11.25], [2.77, 8.02, 12.1], [0.0, 3.22, 12.1], [1.21, 7.07, 12.9], [2.73, 4.91, 13.09], [2.35, 0.07, 13.16], [4.33, 2.06, 13.2], [1.56, 2.78, 13.26], [5.12, 4.77, 13.29], [5.5, 9.51, 13.36], [3.97, 7.36, 13.56], [0.0, 6.41, 14.36], [2.77, 1.62, 14.36], [1.56, 5.46, 15.16], [0.04, 3.31, 15.35], [0.41, 8.05, 15.43], [3.97, 0.46, 15.46], [1.21, 1.18, 15.52], [3.18, 3.17, 15.55], [2.8, 7.91, 15.62], [4.33, 5.76, 15.82], [2.77, 4.81, 16.62], [0.0, 0.02, 16.62], [1.21, 3.86, 17.42], [2.73, 1.71, 17.62], [2.35, 6.45, 17.69], [4.33, 8.44, 17.72], [1.56, 9.16, 17.78], [5.12, 1.57, 17.81], [5.5, 6.31, 17.89], [3.97, 4.16, 18.08], [5.53, 3.21, 18.92], [2.76, 8.0, 18.89], [1.57, 2.25, 19.74], [0.03, 0.13, 19.89], [0.39, 4.9, 19.85], [3.94, 6.85, 20.03], [1.18, 7.6, 20.04], [3.17, -0.01, 20.06], [2.79, 4.66, 20.1], [4.33, 2.64, 20.43], [2.79, 1.62, 21.22], [-0.01, 6.34, 21.13], [1.36, 0.55, 22.09], [2.76, 8.02, 22.16], [2.3, 3.33, 22.31], [4.4, 5.18, 22.23], [1.74, 5.83, 21.99], [5.17, 7.87, 22.28], [5.34, 3.01, 22.75], [4.2, 0.9, 22.39], [-0.0, 9.46, 23.17], [2.73, 4.94, 23.25], [0.44, 8.56, 24.79], [5.64, 6.26, 25.26], [2.39, 6.34, 24.28], [3.9, 4.2, 24.5], [4.25, 1.03, 43.6], [0.24, 8.2, 43.38], [3.39, 1.94, 42.27], [1.76, 1.0, 42.51], [4.0, 0.42, 41.07], [5.25, 7.75, 40.81], [2.4, 7.65, 41.78], [3.41, 8.31, 40.22], [1.81, 9.0, 39.5], [4.57, 9.01, 38.77], [3.18, 6.63, 39.16], [0.48, 6.62, 38.82], [4.61, 1.11, 37.74], [3.31, 0.39, 36.58], [0.55, 0.27, 36.62], [1.94, 7.46, 36.55], [4.69, 7.57, 36.58], [0.46, 8.29, 35.43], [4.68, 9.01, 34.28], [1.94, 9.13, 34.31], [0.55, 6.73, 34.24], [3.31, 6.62, 34.27], [1.84, 1.11, 33.11], [0.55, 0.39, 31.95], [3.32, 0.27, 31.99], [4.71, 7.46, 31.92], [1.92, 7.57, 31.95], [3.22, 8.29, 30.8], [1.99, 9.11, 29.65], [4.66, 9.02, 29.67], [3.23, 6.73, 29.52], [0.53, 6.68, 29.65], [4.53, 1.28, 28.53], [3.22, 0.52, 27.19], [0.32, 0.35, 27.28], [1.52, 7.31, 27.13], [4.28, 7.67, 26.74], [4.61, 9.38, 25.88], [5.17, 1.4, 24.84], [3.38, 8.83, 24.48], [1.48, 5.82, 43.6], [3.01, 3.4, 43.38], [0.63, 6.73, 42.27], [4.53, 5.8, 42.51], [1.23, 5.21, 41.07], [2.48, 2.96, 40.81], [5.17, 2.85, 41.78], [0.64, 3.52, 40.22], [4.58, 4.21, 39.5], [1.81, 4.22, 38.77], [0.41, 1.83, 39.16], [3.25, 1.83, 38.82], [1.84, 5.9, 37.74], [0.55, 5.19, 36.58], [3.32, 5.06, 36.62], [4.71, 2.66, 36.55], [1.92, 2.78, 36.58], [3.22, 3.5, 35.43], [1.91, 4.22, 34.28], [4.7, 4.34, 34.31], [3.32, 1.93, 34.24], [0.54, 1.83, 34.27], [4.61, 5.9, 33.11], [3.31, 5.19, 31.95], [0.55, 5.06, 31.99], [1.94, 2.66, 31.92], [4.69, 2.78, 31.95], [0.46, 3.5, 30.8], [4.74, 4.29, 29.64], [1.93, 4.37, 29.68], [0.5, 1.91, 29.67], [3.24, 2.04, 29.68], [1.74, 5.91, 28.45], [0.36, 5.12, 27.36], [3.04, 5.13, 27.06], [4.32, 2.91, 26.91], [1.64, 2.75, 27.35], [2.75, 3.44, 25.95], [1.1, 4.0, 24.87], [2.55, 1.87, 24.91]], "largest_force_eV_per_A": 0.14}, "notes_on_the_results": {"warnings": ["LaFeO₃'s bare levels, and so the dipole, are those of its partly filled plane, and may be far from a real surface's. So may the line-up, where the crystals hardly bond.", "Alone, the slab of PtF₄ has states deep in its gap, as a face that isn't fully reconstructed does. Its bare levels, the dipole and the work may therefore be far from a real surface's, and so may the line-up where the crystals hardly bond.", "The joined cell has rearranged, moving an atom of O in LaFeO₃ by 2.3 Å and an atom of F in PtF₄ by 3.5 Å, and another search could end elsewhere.", "The crystals have begun to react or mix, and the values include that. These atoms have lost at least half of their shortest bonds to their own crystal, and are bonded to the other: 1 F of PtF₄ (from Pt to La).", "Alone, the slab of PtF₄ has rearranged, moving an atom of F by 2.1 Å. Its bare levels are that slab's, and the work is measured against it.", "In the joined cell, through much of the slab of PtF₄, some distances between neighbours have changed by about 0.4 Å beyond any strain, so it may no longer have the structure that is named."]}, "run_times": ["structure search with the learned potential PET-MAD and D3 (160 atoms): 1,577 s on 16 vCPUs (AMD EPYC).", "r²SCAN+rVV10 potentials and edges of a bulk crystal in our DFT code, 2 runs (10 to 20 atoms): 11 to 12 s each on 16 vCPUs (AMD EPYC).", "HSE06 band edges of a bulk crystal in our DFT code, 2 runs (10 to 20 atoms): 19 to 29 s each on 16 vCPUs (AMD EPYC).", "r²SCAN+rVV10 relaxation of a slab in our DFT code, 13 runs (80 to 160 atoms): 183 to 4,361 s each on 16 vCPUs (Intel Xeon).", "r²SCAN+rVV10 single point of a slab in our DFT code, 7 runs (80 to 160 atoms): 52 to 973 s each on 16 vCPUs (Intel Xeon)."]}